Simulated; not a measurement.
{"formula": "ScAlSe3", "space_group": "Pnma", "property": "band gap", "method": {"name": "HSE06, without phonons or spin–orbit coupling, but for the values that name the coupling", "program": "dft", "known_error": "In our tests on 150 semiconductors to which it gave 1 to 4 eV, HSE06 missed the measured gap by 0.3 eV on average, and was up to about 1 eV too narrow in ionic ones."}, "notes": ["In our tests on 16 gaps under 4 eV, HSE06 with the coupling was 0.2 eV narrower than measured on average, and it can be 1 eV narrower in an ionic crystal."], "values": {"band_gap_eV": 2.64, "gap_type": "direct", "valence_top_at": "Γ", "conduction_bottom_at": "Γ", "least_direct_gap_eV": 2.64, "band_gap_with_spin_orbit_eV": 2.56}, "structure": {"cell": {"a": 10.479, "b": 3.844, "c": 12.777}, "sites": [["Sc", "4c", 0.1006, 0.25, 0.1159], ["Al", "4c", 0.2741, 0.25, 0.7989], ["Se", "4c", 0.0847, 0.25, 0.9016], ["Se", "4c", 0.0922, 0.25, 0.3306], ["Se", "4c", 0.2252, 0.25, 0.6172]], "relaxed_in": "r²SCAN+rVV10", "starting_structure": "a guess, made by putting other elements into another crystal's structure, and relaxing or resizing it with learned potentials"}, "ground_state": {"method": "r²SCAN+rVV10", "program": "dft", "energy_above_hull_meV_per_atom": 0, "band_gap_eV": 2.02, "magnetic_order": "none"}, "notes_on_the_results": {"notes": ["The gap with spin–orbit coupling is HSE06's, less the 0.08 eV that the coupling takes from the gap in r²SCAN on this structure.", "The remaining notes are on the crystal's structure and ground state.", "An estimate puts this formula's other structure higher. It rests on a stored DFT result in the DFT code's r²SCAN, shifted by a fit to the scale of the DFT code's r²SCAN+rVV10. Only the shift depends on a structure that a learned potential relaxed."]}, "run_times": {"this_property": ["HSE06 single point with band energies (20 atoms, 24 k-points, bands at 5 k-points): 35 s on 32 vCPUs (AMD EPYC).", "r²SCAN single point, 2 runs (20 atoms): 11 s (20 k-points) and 66 s (84 k-points) on 4 vCPUs.", "r²SCAN single point with band energies (20 atoms, 20 k-points, bands at 52 k-points): 15 s on 16 vCPUs (AMD EPYC).", "r²SCAN single point with band energies (20 atoms, 20 k-points, bands at 15 k-points): 24 s on 4 vCPUs (AMD EPYC).", "r²SCAN+SOC single point with band energies (20 atoms, 20 k-points, with a search for the band edges over many further k-points): 26 s on 16 vCPUs (AMD EPYC).", "Together these used 36 vCPU-minutes.", "Of these, the runs added for a study of the band edges with spin–orbit coupling (methods run: r²SCAN, r²SCAN+SOC) used 18 vCPU-minutes.", "A calculation may also rest on runs that weren't added for it."]}}